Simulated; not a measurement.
{"formula": "BaZr3N4", "space_group": "P6_3/mmc", "property": "Bader charges", "method": {"name": "r²SCAN, with Bader's analysis of the density", "program": "our DFT code", "known_error": "In our tests on over 100 crystals, our DFT code's and VASP's mean charges of an element differed by 0.01 e in the median, and by about 0.3 e at most, in perchlorates, where our DFT code's match a calculation with all the electrons."}, "notes": ["Sites are numbered by element in the order of the structure's list, and are given only where an element's atoms differ by 0.05 e or more.", "A Bader charge is not an oxidation state: in a salt it's usually smaller, and in an alloy it also counts how the atoms share the space.", "Our own script averages the atoms' charges, and gives any maximum of the density on a bond between two like atoms of a non-metal or metalloid to those atoms.", "Electrons between the atoms, as in an electride, count as an atom's unless the density has a maximum there."], "values": {"mean_charges_e": {"Ba": 1.14, "Zr": 2.13, "N": -1.88}, "charges_of_unlike_sites_e": {"Zr1": 2.02, "Zr2": 2.19, "N1": -1.81, "N2": -1.96}, "mean_basin_volumes_Å3": {"Ba": 21.2, "Zr": 11.4, "N": 13.8}}, "structure": {"cell": {"a": 3.311, "c": 23.297}, "sites": [["Ba", "2c", "1/3", "2/3", 0.25], ["Zr", "2a", 0, 0, 0], ["Zr", "4f", "1/3", "2/3", 0.6147], ["N", "4e", 0, 0, 0.1624], ["N", "4f", "1/3", "2/3", 0.0563]], "relaxed_in": "r²SCAN", "starting_structure": "a guess, made by putting other elements into a known structure and scaling its cell"}, "ground_state": {"method": "r²SCAN", "program": "our DFT code", "energy_above_hull_meV_per_atom": 62, "magnetic_order": "none"}, "run_times": {"this_property": ["Our DFT code, r²SCAN single point with Bader charges (16 atoms, 675 k-points): 11 s on 16 vCPUs (AMD EPYC)."]}}